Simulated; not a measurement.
{"formula": "NbRhS4", "space_group": "Pmn2_1", "property": "spontaneous polarisation and its reversal", "method": {"name": "r²SCAN+rVV10, with a search for a non-polar structure from which the Berry phase could be followed, at 0 K", "program": "The DFT code, with our own scripts for that search", "known_error": "In our tests on eight crystals a second program repeated the reference's energy within about 4 meV per atom, but those references all had sound paths to their crystals, and lay less than 200 meV per atom above them."}, "notes": ["The reference was relaxed with its symmetry held, and is given with its own axes, origin and order of sites.", "The search went on to far references, which take a large shear, or a shift of over 1.2 Å for some atom or 0.56 Å as a root mean square.", "Of four far references that were found, DFT was given only the two that a learned potential, PET-OMat, chose after relaxing each itself. No value here is the potential's.", "References were sought only in the crystal's primitive cell. An antipolar order that needs a larger cell wasn't tried, and could lie far lower, even below the crystal."], "caution": "Some of these results are doubtful; see the notes after them.", "values": {"spontaneous_polarisation_μC_per_cm2": null, "switching_barrier_upper_bound_meV_per_atom": null, "polar_well_depth_upper_bound_meV_per_atom": 3.2, "ideal_switching_field_upper_bound_MV_per_cm": null, "reference_energy_above_the_crystal_meV_per_atom": 3.2, "reference_structure": {"space_group": "C2/m", "cell": {"a": 23.62, "b": 3.449, "c": 11.4, "beta": 91.33}, "sites": [["Rh", "4i", 0.1223, 0, 0.2869], ["Rh", "4i", 0.3755, 0, 0.9844], ["Nb", "4i", 0.123, 0, 0.8047], ["Nb", "4i", 0.3771, 0, 0.5022], ["S", "4i", 0.0669, 0, 0.6018], ["S", "4i", 0.0723, 0, 0.1042], ["S", "4i", 0.1896, 0, 0.9582], ["S", "4i", 0.1905, 0, 0.4442], ["S", "4i", 0.3211, 0, 0.2996], ["S", "4i", 0.3249, 0, 0.8017], ["S", "4i", 0.4433, 0, 0.6562], ["S", "4i", 0.4444, 0, 0.1408]]}}, "structure": {"cell": {"a": 3.452, "b": 11.388, "c": 11.723}, "sites": [["Rh", "2a", 0, 0.0341, 0], ["Rh", "2a", 0, 0.2375, 0.4973], ["Nb", "2a", 0, 0.5522, 1.0007], ["Nb", "2a", 0, 0.7554, 0.4984], ["S", "2a", 0, 0.0577, 0.3948], ["S", "2a", 0, 0.1884, 0.862], ["S", "2a", 0, 0.3515, 0.1119], ["S", "2a", 0, 0.3905, 0.6369], ["S", "2a", 0, 0.5546, 0.3885], ["S", "2a", 0, 0.7017, 0.8659], ["S", "2a", 0, 0.8545, 0.1019], ["S", "2a", 0, 0.9065, 0.632]], "relaxed_in": "r²SCAN+rVV10", "starting_structure": "a guess, made by putting other elements into another crystal's structure, and relaxing or resizing it with learned potentials"}, "ground_state": {"method": "r²SCAN+rVV10", "program": "dft", "energy_above_hull_meV_per_atom": 0, "magnetic_order": "none"}, "notes_on_the_results": {"notes": ["Those differ slightly, which adds to the error of any difference between the runs, and can by itself fail a check.", "No polarisation or barrier is given. The reference is a non-polar structure halfway to the reversed crystal, but on the way to it the gap closes, or falls under 0.15 eV, in r²SCAN+rVV10 (whose gaps are usually too narrow). Each atom is taken straight to a nearby place of its kind in the reversed copy, so routes on which a group turns far, and most on which layers slide, aren't tried.", "A far one, in space group Pbcm, lies 10.0 meV per atom above the crystal. It gives no polarisation, since on the way to it the gap closes, or falls under 0.15 eV, in r²SCAN+rVV10 (whose gaps are usually too narrow).", "The remaining notes are on the crystal's structure and ground state.", "In r²SCAN+rVV10, a gap as narrow as this crystal's is often half the real one, or less."]}, "run_times": {"this_property": ["r²SCAN+rVV10 relaxation, 9 runs (24 atoms): from 11 s (40 k-points, 2 steps) to 1.9 min (48 k-points, 13 steps) on 16 vCPUs (AMD EPYC), summing to 5.7 min.", "r²SCAN+rVV10 single point with band energies, 5 runs (24 atoms): from 13 s (48 k-points, bands at 16 k-points) to 29 s (56 k-points, bands at 179 k-points) on 16 vCPUs (AMD EPYC), summing to 1.7 min.", "r²SCAN+rVV10 single point with Berry-phase polarisation, 8 runs (24 atoms, 90 k-points): 13 to 32 s each on 16 vCPUs (AMD EPYC), summing to 2.8 min.", "r²SCAN+rVV10 single point with Berry-phase polarisation, 2 runs (24 atoms, 90 k-points): 2.4 to 3.4 min each on 16 vCPUs (AMD EPYC).", "r²SCAN+rVV10 single point with Berry-phase polarisation, stopped by an error, 4 runs (24 atoms, 90 k-points): 55 to 93 s each on 16 vCPUs (AMD EPYC), summing to 5.2 min.", "The learned potential PET-OMat, screening of polarisation-switching paths (24 atoms, 4 paths): 60 s on 4 vCPUs (AMD EPYC).", "Together these used 5.7 vCPU-hours."]}}